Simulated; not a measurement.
{"reaction": "TaBr5 + AlCl3 → TaBr4Cl + AlBrCl2", "what": "Exchange of ligands in the gas: Br on Ta changes places with Cl on the Al of AlCl3.", "about": "One reaction of two uncharged molecules in the gas. The first is a precursor for atomic layer or chemical vapour deposition, a fragment of one or the product of its earlier exchanges, and the other a co-reactant, etchant, by-product or radical that it may meet. Such reactions run where doses overlap, and are only analogues of those on a surface. The reaction was listed by rule, so the same pair may react faster in another way, and its molecules may never have been made. Each is taken as a monomer, though some, such as BH3 and many of Al's, dimerise. Formulas show which atoms are joined, and no multiple bonds.", "method": {"program": "PySCF 2.15.1, in Gaussian basis sets with density fitting. Elements beyond Kr have scalar-relativistic core potentials, and lighter ones no relativity.", "search": "The learned potential OrbMol-v2 searched each molecule's shapes, conformers and spins. It sought the path from random guesses with the bonds half made, and by drawing the free molecules together, and followed each saddle down on both sides. Isomers of one complex are taken to interconvert freely.", "structures": "The lowest few forms of each molecule and the lowest path's saddles were relaxed in ωB97X-D3(BJ), in def2-TZVP with def2-SVP on C and H. So were that path's intermediates, and the reactants' complex and the deepest one where the potential binds them by over 34 kJ/mol, in one whole spin. That functional also gave the harmonic vibrations (by finite differences), the dipoles, the Mayer bond orders and the Hirshfeld charges, whose free atoms are spherical, spin-restricted Hartree–Fock ones.", "energies": "Single points on those structures in def2-TZVPD, with no counterpoise correction. ωB97M-V is the main method, and each molecule has the spin that is lowest in it. Open shells are unrestricted, and so is a singlet saddle, pair's complex or molecule with a partly filled d shell, where ωB97X-D3(BJ) finds that lower. Those states were tested for stability only in that functional, from which the others start. The d⁰ molecules of Cr, Ru and Os were tested too, unless a doubt says otherwise, but are taken as open shells only where all four functionals prefer that by 8 kJ/mol or more, since exact exchange favours it. Other singlet molecules are restricted and untested. r²SCAN has no exact exchange, and usually puts barriers too low. Spin–orbit coupling is left out, but for the levels of free O, OH and halogen atoms, which are from separate first-order PBE0 runs in our DFT code.", "CCSD(T)": "On restricted Hartree–Fock orbitals with a frozen core, in def2-TZVPP, plus MP2's change on going to def2-QZVPP. It isn't extrapolated to a complete basis. Transition metals' outer s and p shells, and the d shells of Ga to Br and In to I, are correlated in these valence bases with no counterpoise correction, which overbinds their saddles and complexes (by up to 26 kJ/mol, or 39%, in a few tests in MP2).", "thermal_terms": "Ideal gases at 1 bar, of rigid rotors with unscaled harmonic vibrations, each in one conformer. The entropy of modes under about 100 cm⁻¹ is damped by Grimme's formula. All the methods share these terms.", "rates": "Transition-state theory from the free reactants over each saddle, with Eckart's tunnelling. That is in series with their meeting, as hard spheres 5 Å across, and with the products' parting, by detailed balance with such a meeting (or for a single product, with its falling apart at kT/h). They're forward rates, in the limit of high pressure, with any complex in a steady state. An error of 10 kJ/mol changes one eightfold at 300 °C. The shared entropies' error can be tenfold too, and isn't in the spread."}, "known_errors": ["Against measurements on small molecules, ωB97M-V missed three of our five marks. Its reaction enthalpies are off by 7 kJ/mol on average (8%) in 27 cases with no transition metal, which passed, and by 20 (24%) in 14 with one, which missed. Its 16 rates of abstraction are off threefold on average, which passed. Its 12 other rates are off twentyfold, and their changes between like cases by 106%, which missed. The worst are its only two of transition metals: Ti(NMe2)4 with NH3 is ten million times too slow, for no known reason, and Fe(CO)4 with H2, which changes spin, 20,000 times too fast. Its 20 activation energies are off by 7 kJ/mol (42%), which missed. In that order CCSD(T), which lacks that Ti case, is off by 6%, 16%, elevenfold, eightfold and 21%. Four more cases have no calculated rate. Nearly all the rates are of silanes and germanes, and none is of Mo, W, Ru, Rh or Ir, nor of an exchange between centres, a silylation, an addition to an oxo or a transfer of O.", "In 47 random cases with a rate, most of them small, a separate search from other random starts gave one over ten times higher in 1 (2%), by 300,000 times, and over ten times lower in 2.", "DFT refines only the potential's lowest saddle for a stage, unless that fails. "], "molecules": {"TaBr5": {"spin": "singlet", "reacting_bonds": ["Ta–Br 2.46 Å, order 1.15"], "charges_e": ["Ta +0.48"], "dipole_D": 0.01, "symmetry_number": 6}, "AlCl3": {"spin": "singlet", "reacting_bonds": ["Al–Cl 2.07 Å, order 1.27"], "charges_e": ["Al +0.54"], "dipole_D": 0.0, "symmetry_number": 6}, "TaBr4Cl": {"spin": "singlet", "reacting_bonds": ["Ta–Cl 2.31 Å, order 1.17"], "charges_e": ["Ta +0.50"], "dipole_D": 0.05, "symmetry_number": 3}, "AlBrCl2": {"spin": "singlet", "reacting_bonds": ["Al–Br 2.22 Å, order 1.27"], "charges_e": ["Al +0.51"], "dipole_D": 0.16, "symmetry_number": 2}}, "reaction_enthalpy_at_298_K_kJ_mol": {"ωB97M-V": -2.9, "PW6B95-D3(BJ)": -0.3, "PBE0-D3(BJ)": -1.5, "r²SCAN-D4": -2.2, "CCSD(T)": 0.3, "range": "3.2 kJ/mol, of values near zero", "signs": "too near zero to tell"}, "of_which_zero_point_kJ_mol": 0.2, "reaction_entropy_at_298_K_J_mol_K": 16.8, "ωB97M-V_reaction_free_energy_at_1_bar_kJ_mol": {"100 °C": -9.3, "200 °C": -11.1, "300 °C": -12.9, "400 °C": -14.8}, "paths": [{"whole_spin": "singlet", "tries": 64, "path": "The lowest found. A lower one may exist.", "stages": [{"no_barrier": "On the potential the free reactants can fall together into an intermediate with both the old and the new bonds with no barrier. ωB97X-D3(BJ) single points at 24 places on that approach, from +2 to -136 kJ/mol over those molecules in their lowest spins, show none over 4 kJ/mol, though one between two of them wouldn't show, and that functional and basis tend to bind more than ωB97M-V does."}, {"no_barrier": "On the potential the free products can fall together into an intermediate with both the old and the new bonds with no barrier. ωB97X-D3(BJ) single points at 23 places on that approach, from +1 to -139 kJ/mol over those molecules in their lowest spins, show none over 4 kJ/mol, though one between two of them wouldn't show, and that functional and basis tend to bind more than ωB97M-V does."}], "lowest_complexes_found": [{"what": "an intermediate with both the old and the new bonds", "enthalpy_over_the_free_reactants_at_298_K_kJ_mol": {"ωB97M-V": -97.6, "PW6B95-D3(BJ)": -103.4, "PBE0-D3(BJ)": -99.6, "r²SCAN-D4": -89.3, "range": "14.1 kJ/mol, 14% of their mean size", "signs": "agree"}, "entropy_at_298_K_J_mol_K": -168.1, "parting": ["Ta–Br 2.71 Å, order 0.56", "Al–Cl 2.22 Å, order 0.75"], "forming": ["Ta–Cl 2.58 Å, order 0.53", "Al–Br 2.37 Å, order 0.74"], "charge_on_the_first_reactants_atoms_e": 0.14}, {"what": "the products' complex", "enthalpy_over_the_free_reactants_at_298_K_kJ_mol": {"ωB97M-V": -99.8, "PW6B95-D3(BJ)": -103.0, "PBE0-D3(BJ)": -100.4, "r²SCAN-D4": -90.5, "range": "12.5 kJ/mol, 13% of their mean size", "signs": "agree"}, "entropy_at_298_K_J_mol_K": -165.4, "parting": ["Ta–Br 4.94 Å, order 0.00", "Al–Cl 4.05 Å, order 0.00"], "forming": ["Ta–Cl 2.30 Å, order 1.26", "Al–Br 2.23 Å, order 1.23"], "other_bonds_between_the_two": ["Ta–Cl 2.58 Å, order 0.53", "Br–Al 2.38 Å, order 0.74"], "charge_on_the_first_reactants_atoms_e": 0.06}, {"what": "the reactants' complex", "enthalpy_over_the_free_reactants_at_298_K_kJ_mol": {"ωB97M-V": -54.8, "PW6B95-D3(BJ)": -59.8, "PBE0-D3(BJ)": -57.8, "r²SCAN-D4": -50.2, "range": "9.6 kJ/mol, 17% of their mean size", "signs": "agree"}, "entropy_at_298_K_J_mol_K": -154.8, "parting": ["Ta–Br 2.62 Å, order 0.70", "Al–Cl 2.11 Å, order 1.10"], "forming": ["Ta–Cl 4.01 Å, order 0.05", "Al–Br 2.50 Å, order 0.55"], "charge_on_the_first_reactants_atoms_e": 0.36}]}], "rates": {"no_saddle": "The methods enter only by the reaction's free energy, so their agreement says nothing of the rate's error.", "°C": [100, 200, 300, 400], "log10_rate_constant_cm3_per_molecule_and_s": {"ωB97M-V": [-9.7, -9.6, -9.6, -9.6], "PW6B95-D3(BJ)": [-9.7, -9.7, -9.6, -9.6], "PBE0-D3(BJ)": [-9.7, -9.7, -9.6, -9.6], "r²SCAN-D4": [-9.7, -9.7, -9.6, -9.6], "CCSD(T)": [-9.7, -9.7, -9.6, -9.6], "range": [0.0, 0.1, 0.0, 0.0]}, "ωB97M-V_log10_chance_per_collision": [0.0, 0.0, 0.0, 0.0], "ωB97M-V_limited_at_300_°C_by": "the reactants' meeting, so this is only a ceiling, and the need to line up can make the real rate far lower"}, "run_times": ["search over shapes, conformers and spins, with the learned potential OrbMol-v2, 4 runs (4 to 6 atoms): 13 to 25 s each on 4 vCPUs (AMD EPYC).", "ωB97X-D3(BJ) relaxations and vibrations, and single points in four functionals, in PySCF, 3 runs (4 to 6 atoms): 91 to 1,615 s each on 8 vCPUs (AMD EPYC).", "ωB97X-D3(BJ) relaxations and vibrations, and single points in four functionals, in PySCF (4 atoms): 68 s on 4 vCPUs (AMD EPYC).", "search for a reaction's path, with the learned potential OrbMol-v2 (10 atoms): 181 s on 16 vCPUs (AMD EPYC).", "ωB97X-D3(BJ) single points along a path, in PySCF, 2 runs (10 atoms): 996 to 1,165 s each on 32 vCPUs (AMD EPYC, Intel Xeon).", "ωB97X-D3(BJ) relaxation of a complex, its vibrations, and single points in four functionals, in PySCF, 3 runs (10 atoms): 2,281 to 3,721 s each on 32 vCPUs (AMD EPYC, Intel Xeon).", "CCSD(T) in a triple-zeta basis, and MP2 in that and a quadruple-zeta one, in PySCF (6 atoms): 2,667 s on 32 vCPUs (AMD EPYC).", "CCSD(T) in a triple-zeta basis, and MP2 in that and a quadruple-zeta one, in PySCF (4 atoms): 81 s on 4 vCPUs (AMD EPYC).", "CCSD(T) in a triple-zeta basis, and MP2 in that and a quadruple-zeta one, in PySCF (6 atoms): 2,182 s on 16 vCPUs (AMD EPYC).", "CCSD(T) in a triple-zeta basis, and MP2 in that and a quadruple-zeta one, in PySCF (4 atoms): 89 s on 8 vCPUs (AMD EPYC)."]}